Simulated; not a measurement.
{"formula": "BeAs2", "space_group": "C2/c", "property": "Seebeck coefficient against doping and temperature", "of": {"carriers": "electrons"}, "method": {"name": "Boltzmann equation at a constant relaxation time, on HSE06's bands with spin–orbit coupling, as our own script fitted them to its levels and r²SCAN's", "program": "The DFT code and BoltzTraP2 26.3.1", "known_error": "In our tests on 16 doped crystals with gaps under 1 eV in r²SCAN, it missed 66 measured coefficients by 20 μV/K in the median, and nine in ten by under 70."}, "notes": ["BoltzTraP2 interpolated the bands from 478 k-points that symmetry leaves distinct, and misses further points near the edges by about 4 meV.", "Each mass is that of one parabolic band with as many electrons and the same conductivity or Seebeck coefficient. Those are of the electrons alone, and count the undoped crystal's own among them.", "The values without an axis are for grains of all orientations side by side. In so low a symmetry the axes are the conductivity's principal ones, which are found anew at each doping and temperature.", "While one sign of carrier conducts, the coefficient depends on how the relaxation time changes with energy, and not on its length. The second set of values has scattering in proportion to the density of states, which in doped crystals missed measurements by more, nearly always falling short, and sometimes had the wrong sign.", "Doping only moves the Fermi level in the static crystal's bands, which is crude at 10²¹ per cm³. Phonon drag and polarons are left out, and whether the crystal can be so doped or so heated isn't calculated."], "caution": "Some of these results are doubtful; see the notes after them.", "values": {"net_doping_per_cm3": [1e+18, 1e+19, 1e+20, 1e+21], "seebeck_coefficient_microvolt_per_K": {"300 K": [-521, -323, -138, -45], "600 K": [-612, -414, -224, -81], "900 K": [-578, -470, -278, -109]}, "seebeck_coefficient_with_scattering_by_density_of_states_microvolt_per_K": {"300 K": [-477, -282, -100, -31], "600 K": [-556, -359, -168, -52], "900 K": [-338, -409, -220, -74]}, "seebeck_coefficient_by_axis_microvolt_per_K": {"best conducting": {"300 K": [-514, -317, -135, -45], "600 K": [-611, -414, -225, -79], "900 K": [-594, -471, -278, -108]}, "second": {"300 K": [-518, -320, -129, -51], "600 K": [-597, -400, -208, -88], "900 K": [-573, -486, -292, -116]}, "third": {"300 K": [-538, -341, -153, -40], "600 K": [-630, -433, -241, -74], "900 K": [-557, -454, -262, -101]}}, "conductivity_over_relaxation_time_1e18_per_ohm_m_s": {"300 K": [0.074, 0.74, 7.1, 57], "600 K": [0.067, 0.67, 6.4, 55], "900 K": [0.068, 0.61, 6.0, 52]}, "conductivity_over_relaxation_time_by_axis_1e18_per_ohm_m_s": {"best conducting": {"300 K": [0.1, 1.0, 9.4, 79], "600 K": [0.089, 0.89, 8.5, 74], "900 K": [0.09, 0.81, 7.9, 70]}, "second": {"300 K": [0.071, 0.71, 6.7, 52], "600 K": [0.059, 0.59, 5.6, 51], "900 K": [0.058, 0.52, 5.1, 50]}, "third": {"300 K": [0.05, 0.5, 5.3, 39], "600 K": [0.052, 0.52, 5.2, 39], "900 K": [0.057, 0.5, 4.8, 37]}}, "undoped_seebeck_coefficient_microvolt_per_K": {"600 K": 32, "900 K": 16}, "undoped_seebeck_coefficient_with_scattering_by_density_of_states_microvolt_per_K": {"600 K": 593, "900 K": 356}, "undoped_seebeck_coefficient_by_axis_microvolt_per_K": {"best conducting": {"600 K": -59, "900 K": -62}, "second": {"600 K": 173, "900 K": 90}, "third": {"600 K": 8, "900 K": 45}}, "undoped_conductivity_over_relaxation_time_1e18_per_ohm_m_s": {"600 K": 0.0008, "900 K": 0.032}, "undoped_conductivity_over_relaxation_time_by_axis_1e18_per_ohm_m_s": {"best conducting": {"600 K": 0.00097, "900 K": 0.038}, "second": {"600 K": 0.00074, "900 K": 0.03}, "third": {"600 K": 0.00069, "900 K": 0.027}}, "undoped_carriers_of_each_sign_per_cm3": {"600 K": 5500000000000000.0, "900 K": 2.4e+17}, "fermi_level_above_the_conduction_band_bottom_eV": {"300 K": [-0.09, -0.03, 0.05, 0.25], "600 K": [-0.24, -0.12, 0.01, 0.24], "900 K": [-0.41, -0.23, -0.04, 0.22]}, "conductivity_mass_in_electron_masses": {"300 K": [0.38, 0.38, 0.4, 0.5], "600 K": [0.42, 0.42, 0.44, 0.52], "900 K": [0.46, 0.46, 0.47, 0.54]}, "seebeck_mass_in_electron_masses": {"300 K": [1.2, 1.2, 1.2, 1.5], "600 K": [1.3, 1.3, 1.3, 1.4], "900 K": [1.3, 1.3, 1.3, 1.3]}, "highest_power_factor_over_relaxation_time_1e10_W_per_m_K2_s": {"300 K": 14, "600 K": 41, "900 K": 68}, "doping_at_that_power_factor_per_cm3": {"300 K": 7e+20, "600 K": 5e+20, "900 K": 5e+20}, "seebeck_coefficient_at_that_power_factor_microvolt_per_K": {"300 K": -60, "600 K": -121, "900 K": -150}, "with_a_coefficient_of_at_least_100_microvolt_per_K": {"highest_power_factor_over_relaxation_time_1e10_W_per_m_K2_s": {"300 K": 14}, "doping_at_that_power_factor_per_cm3": {"300 K": 8e+19}, "seebeck_coefficient_at_that_power_factor_microvolt_per_K": {"300 K": -154}}, "gap_of_these_bands_eV": 0.92}, "structure": {"cell": {"a": 10.694, "b": 10.692, "c": 8.369, "beta": 108.61}, "sites": [["Be", "8f", 0.0826, 0.1862, 0.0755], ["Be", "8f", 0.17, 0.4389, 0.4242], ["As", "4e", 0, 0.0746, 0.25], ["As", "4e", 0, 0.5503, 0.25], ["As", "8f", 0.0798, 0.3125, 0.5705], ["As", "8f", 0.1691, 0.0627, 0.9273], ["As", "8f", 0.2381, 0.3122, 0.2504]], "relaxed_in": "r²SCAN", "starting_structure": "a guess, made by putting other elements into another crystal's structure, and relaxing or resizing it with learned potentials"}, "ground_state": {"method": "r²SCAN", "program": "dft", "energy_above_hull_meV_per_atom": 0, "magnetic_order": "none"}, "notes_on_the_results": {"notes": ["The bands are r²SCAN's, corrected by a fit to HSE06's own levels at 36 k-points. Near the edges the fit misses a point that is left out of it by about 5 meV, on average.", "The bands have a gap of 0.92 eV, against a gap of 0.55 eV in r²SCAN with spin–orbit coupling.", "Within 0.3 eV of their bottom, the conduction bands have minima at Γ (one valley), at a point near k = (0.29, 0, −0.56) (2 valleys, 0.01 eV higher), at Γ (one valley, 0.10 eV higher) and at Γ (one valley, 0.18 eV higher). Here k is in the reciprocal axes of the conventional cell. Valleys with a barrier of under 15 meV between them count as one.", "The undoped crystal's own electrons and holes change the coefficient by 10 μV/K or more up to 10¹⁸ per cm³ at 900 K, and the second set's often at heavier doping and lower temperature too. Those values hang on the gap, and on giving electrons and holes the same relaxation time.", "The undoped values hang on the gap, and the coefficient above all on the assumption that electrons and holes have the same relaxation time. At 600 K they hold only for a perfect crystal, since a real one's defects can outnumber so few carriers. At 300 K the gap is too wide for the sums to give them.", "The highest power factor is sought among the dopings of 10¹⁷ to 10²¹ per cm³ that give the coefficient the carriers' own sign, and leave the Fermi level within 0.5 eV of the gap. At 300 K its coefficient is under 100 μV/K in size, so the carriers' own conduction of heat would leave a poor thermoelectric.", "The remaining notes are on the crystal's structure and ground state.", "At its size, the gap in r²SCAN is typically 20 to 40% too narrow, by our tests, and can be under half the real one."]}, "run_times": {"this_property": ["r²SCAN+SOC single point with band energies, 12 runs (24 atoms, 45 k-points): from 30 s (bands at 6 k-points) to 99 s (bands at 62 k-points) on 16 vCPUs (AMD EPYC), summing to 13 min.", "Gaussian-process model of a hybrid's correction to the bands, 3 runs: 2 s each on 4 vCPUs (Intel Xeon), summing to 6 s.", "HSE06+SOC single point with band energies, 5 runs (24 atoms, 12 k-points, bands at 6 k-points, light settings): 78 s to 2.2 min each on 32 vCPUs (AMD EPYC), summing to 9.9 min.", "BoltzTraP2, band interpolation and Boltzmann transport (24 atoms, 11 bands, 478 irreducible k-points): 13 s on 4 vCPUs (Intel Xeon).", "BoltzTraP2, band interpolation and search for valleys (24 atoms, 11 bands, 478 irreducible k-points): 13 s on 4 vCPUs (Intel Xeon).", "Together these used 8.7 vCPU-hours."]}}